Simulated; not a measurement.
{"property": "nucleation of a metal on a surface: a small cluster, flat against heaped", "metal": "Cu", "atoms": 2, "substrate": "TiN(111), with a full layer of O in the places of the next N, and H on one O in three", "series": ["Cu clusters on TiN(111), with a full layer of O in the places of the next N, and H on one O in three, by the number of atoms", "Clusters of 2 atoms on TiN(111), with a full layer of O in the places of the next N, and H on one O in three, by the metal", "Clusters of 2 Cu atoms, by the substrate"], "slab": "The slab was cut from the bulk crystal, with 7 atomic layers, of which 4 are Ti. The lowest 3 are held at the bulk's places. A held layer of O covers its back. Its cell has 112 atoms. The full, ordered layer is an idealised ending.", "method": "Plane-wave PAW DFT, with a dipole correction, a 3×3 k-mesh and 0.15 eV of Gaussian smearing, from which the energies are extrapolated to none. r²SCAN+rVV10 (cutoff 570 eV) chose the structures. RPBE (510 eV) and PBEsol (510 eV) relaxed those again wherever they give a value, with no wider search. All are on r²SCAN+rVV10's lattice. In the DFT code each final energy had a search for lower electronic states with collinear spins, which doesn't try every magnetic order. There is no spin–orbit, zero-point or thermal term, and no vibrations were calculated. The free atom is in each method's lowest state, which needn't be the real atom's.", "search": "The learned potentials PET-MAD-S v1.6.0 and PET-OMat-S v1.0.0 (with D3) and a third one relaxed 350 random, grown and altered starts, and any that split or came within 4.3 Å of its periodic image was dropped. r²SCAN+rVV10 at 450 eV on a 2×2 k-mesh shifted off Γ began to relax 11 of their low structures, and went on with 6, of which 4 had the full settings. A potential also chose some of the relaxations' steps, but every structure here ends on DFT's own forces (at most 0.06 eV/Å, or 0.08 in the other relaxed methods). In RPBE the lone adatom is a lower one, at another site or spin than the one that is printed, from a separate search for its diffusion in the same cell. The clusters had no such search, so that is left out of the agreement on the binding's sign.", "definitions": "A cluster is heaped if an atom sits on top of others, or stands over 1.2 Å above one and clearly further from the slab, so an upright one counts. Any other is called flat, and can be tilted, puckered or even three-dimensional. Either may be a saddle. One under which a bond of the slab has parted counts apart, as reacted. Reactions, alloying and defects weren't searched for. But for their difference, the energies are of the lower of flat and heaped, and a positive binding is a gain.", "known_errors": "This method missed our own marks against measurements. In r²SCAN+rVV10, dimers' binding on metals had a median error of 47% (0.09 eV; always guessing the measured median gives 34%), too strong in 6 of 14, with the right sign in 10 of 11 changes over 0.1 eV. Lone atoms' binding, nearly all on metals, had a median error of 26% (0.53 eV; always guessing the measured median gives 15%), too strong in 21 of 26, with the right sign in 48 of 62 changes over 0.1 eV. Whether the flat cluster of six is the lower gave the observed wetting in 50 of 59 pairs, and wrongly said 'wets' in 9 and 'does not wet' in 0, while guessing that metals alone are wetted gets 50. No nitride, silica or passivated face was among these. A search of twice the effort from another seed, on 25 random pairs of this sort, ended over 0.1 eV lower for 8 of 129 structures and as much higher for 1 (by at most 1.2 eV, or 11% of that one's binding against free atoms). It found 6 forms that the first hadn't, and missed 3. With a denser mesh (and a metal one layer thicker) or a wider sheet, the binding per atom of 12 clusters of four against free atoms moved by at most 0.09 eV (2%). Heaped less flat moved by at most 0.11 eV (10% of its mean size), but for one case whose new search missed the lowest heap, by 2.0 eV.", "doubts": ["Some of these results are doubtful; see the notes after them."], "energies_eV": {"heaped less flat, for the whole cluster (positive if flat is lower)": {"r²SCAN+rVV10": -0.09, "RPBE": -0.43, "PBEsol": -0.17}, "binding per atom, against lone adatoms": {"r²SCAN+rVV10": 0.72, "RPBE": 0.89, "PBEsol": 0.69}, "binding of the last atom, against a lone adatom": {"r²SCAN+rVV10": 1.43, "RPBE": 1.77, "PBEsol": 1.37}, "energy per atom over the bulk metal": {"r²SCAN+rVV10": 2.2, "RPBE": 1.66, "PBEsol": 2.14}, "binding per atom, against free atoms": {"r²SCAN+rVV10": 1.93, "RPBE": 1.38, "PBEsol": 1.93}}, "agreement_on_the_sign": {"heaped less flat, for the whole cluster (positive if flat is lower)": "all 3 methods agree", "binding per atom, against lone adatoms": "all 2 methods agree"}, "structures_in_r²SCAN+rVV10": {"surface_cell_ang": [[10.35, 0.0], [-5.17, 8.96]], "flat": {"shape": "a line", "raised_atoms": 0, "distances_between_neighbours_ang": [2.24], "each_atom's_nearest_in_the_slab_ang": ["O 1.92", "O 1.92"], "heights_over_the_clean_slab's_highest_atom_but_H_ang": [1.82, 1.82], "largest_move_of_a_slab_atom_but_H_ang": 0.06, "bader_charge_e": 0.32, "atoms'_Hirshfeld_moments_muB": [0.0, 0.0], "moment_of_the_cell_muB": 0.0, "work_function_eV": 4.28, "binding_within_the_cluster_lifted_off_and_frozen_eV": 2.24, "binding_of_that_frozen_cluster_to_the_slab_eV": 1.54, "distance_to_its_periodic_image_ang": 8.5, "atoms_from_its_middle_ang": ["Cu -0.97 0.56 0.00", "Cu 0.97 -0.56 0.00"], "nearest_slab_atoms_ang": ["O 1.34 -0.73 -1.88", "O -1.30 0.80 -1.88", "H -1.20 -2.08 -0.86", "H 1.25 2.16 -0.86", "Ti -0.38 -0.67 -3.00", "O -1.27 -2.20 -1.82", "O 1.31 2.26 -1.82"]}, "heaped": {"shape": "a line", "raised_atoms": 1, "distances_between_neighbours_ang": [2.2], "each_atom's_nearest_in_the_slab_ang": ["H 2.40", "O 1.87"], "heights_over_the_clean_slab's_highest_atom_but_H_ang": [3.28, 1.65], "largest_move_of_a_slab_atom_but_H_ang": 0.06, "bader_charge_e": 0.11, "atoms'_Hirshfeld_moments_muB": [0.0, 0.0], "moment_of_the_cell_muB": 0.0, "work_function_eV": 4.1, "binding_within_the_cluster_lifted_off_and_frozen_eV": 2.26, "binding_of_that_frozen_cluster_to_the_slab_eV": 1.61, "distance_to_its_periodic_image_ang": 9.2, "atoms_from_its_middle_ang": ["Cu 0.06 -0.74 0.81", "Cu -0.06 0.74 -0.81"], "nearest_slab_atoms_ang": ["O -0.18 1.49 -2.52", "H -0.14 -1.41 -1.48", "O -0.18 -1.55 -2.47", "Ti 0.73 0.01 -3.62", "O 2.42 -0.03 -2.58", "O -2.75 -0.03 -2.58", "H 2.42 2.96 -1.49"]}}, "lone_adatom": {"binding_against_the_free_atom_eV": {"r²SCAN+rVV10": 1.22, "RPBE": 0.49, "PBEsol": 1.25}, "in_r²SCAN+rVV10": {"each_atom's_nearest_in_the_slab_ang": ["O 1.92, O 1.92"], "heights_over_the_clean_slab's_highest_atom_but_H_ang": [1.16], "largest_move_of_a_slab_atom_but_H_ang": 0.11, "bader_charge_e": 0.61, "atoms'_Hirshfeld_moments_muB": [0.0], "moment_of_the_cell_muB": 0.0, "work_function_eV": 3.15}}, "free_atom's_unpaired_electrons": {"r²SCAN+rVV10": 1.0, "RPBE": 1.0, "PBEsol": 1.0}, "bulk_metal_cohesive_energy_eV": {"r²SCAN+rVV10": 4.14, "RPBE": 3.04, "PBEsol": 4.08}, "clean_slab_in_r²SCAN+rVV10": {"work_function_eV": 3.55}, "notes_on_the_results": {"doubts": ["The intact adatom, and at least the dimer, are only metastable.", "The lone adatom is only metastable. A separate search found one that stretches or opens a bond of the surface, and is more strongly bound by 1.24 eV in r²SCAN+rVV10 (50% of its binding) and 1.43 eV in RPBE (74% of its binding)."]}, "run_times": ["relaxations with a learned potential, and not DFT, 5 runs (113 to 114 atoms): 1 to 9 s each on one shared H100.", "search for a cluster's structures on the learned potential PET-MAD-S v1.6.0, 2 runs (113 to 114 atoms): 130 to 382 s each on 8 vCPUs (AMD EPYC, Intel Xeon).", "search for a cluster's structures on the learned potential PET-OMat-S v1.0.0, 2 runs (113 to 114 atoms): 94 to 311 s each on 8 vCPUs (AMD EPYC, Intel Xeon).", "r²SCAN+rVV10 points of a first look at a cluster, in the DFT code, 4 runs (113 to 114 atoms): 134 to 207 s each on 8 vCPUs (AMD EPYC 9755, Intel Xeon).", "r²SCAN+rVV10 points of a first look at a cluster (first steps chosen on PET-MAD-S v1.6.0, corrected to them), in the DFT code, 6 runs (113 to 114 atoms): 88 to 179 s each on 8 vCPUs (AMD EPYC, AMD EPYC 9755, Intel Xeon).", "r²SCAN+rVV10 points of a first look at a cluster (first steps chosen on PET-OMat-S v1.0.0, corrected to them), in the DFT code, 8 runs (113 to 114 atoms): 133 to 223 s each on 8 vCPUs (AMD EPYC 9755, Intel Xeon).", "r²SCAN+rVV10 points that relax a cluster (first steps chosen on PET-OMat-S v1.0.0, corrected to them), in the DFT code (114 atoms): 142 s on 8 vCPUs (AMD EPYC 9755).", "r²SCAN+rVV10 points that relax a cluster, with the search for lower states (first steps chosen on PET-OMat-S v1.0.0, corrected to them), in the DFT code, 5 runs (113 to 114 atoms): 596 to 1,676 s each on 32 vCPUs (AMD EPYC, AMD EPYC 9755, Intel Xeon).", "r²SCAN+rVV10 points that relax a cluster, with the search for lower states (first steps chosen on PET-MAD-S v1.6.0, corrected to them), in the DFT code (114 atoms): 1,117 s on 32 vCPUs (AMD EPYC 9755).", "RPBE points that relax a cluster, with the search for lower states (first steps chosen on PET-MAD-S v1.6.0, corrected to them), in the DFT code (114 atoms): 485 s on 32 vCPUs (AMD EPYC 9755).", "PBEsol points that relax a cluster, with the search for lower states (first steps chosen on PET-MAD-S v1.6.0, corrected to them), in the DFT code (114 atoms): 487 s on 32 vCPUs (AMD EPYC 9755).", "r²SCAN+rVV10 single points of a cluster lifted off its slab, with the search for lower states, in the DFT code, 2 runs (2 atoms): 63 to 107 s each on 8 vCPUs (AMD EPYC 9755).", "RPBE points that relax a cluster, with the search for lower states (first steps chosen on PET-OMat-S v1.0.0, corrected to them), in the DFT code, 3 runs (113 to 114 atoms): 351 to 962 s each on 32 vCPUs (AMD EPYC, AMD EPYC 9755).", "PBEsol points that relax a cluster, with the search for lower states (first steps chosen on PET-OMat-S v1.0.0, corrected to them), in the DFT code, 3 runs (113 to 114 atoms): 316 to 494 s each on 32 vCPUs (AMD EPYC, AMD EPYC 9755, Intel Xeon).", "r²SCAN+rVV10 relaxation of a clean slab (112 atoms): 1,338 s on 16 vCPUs (Intel Xeon).", "test of whether clusters break a slab's bonds, on the learned potential PET-MAD-S v1.6.0 (116 atoms): 134 s on 4 vCPUs (Intel Xeon).", "test of whether clusters break a slab's bonds, on the learned potential PET-OMat-S v1.0.0 (116 atoms): 127 s on 4 vCPUs (Intel Xeon).", "drawing of a cluster's random starts, 14 runs (113 to 118 atoms): 3 to 4 s each on 4 vCPUs (AMD EPYC, Intel Xeon).", "RPBE relaxation of a clean slab, 2 runs (112 atoms): 77 to 410 s each on 16 vCPUs (AMD EPYC, Intel Xeon 6975P-C).", "PBEsol relaxation of a clean slab, 2 runs (112 atoms): 37 to 466 s each on 16 vCPUs (AMD EPYC, Intel Xeon).", "r²SCAN+rVV10 points of a first look at a cluster, in the DFT code, 2 runs (113 atoms): 139 to 419 s each on 16 vCPUs (AMD EPYC).", "r²SCAN+rVV10 points of a first look at a cluster (first steps chosen on PET-MAD-S v1.6.0, corrected to them), in the DFT code, 2 runs (113 atoms): 173 to 183 s each on 16 vCPUs (AMD EPYC).", "r²SCAN+rVV10 points of a first look at a cluster (first steps chosen on PET-OMat-S v1.0.0, corrected to them), in the DFT code, 3 runs (113 atoms): 129 to 154 s each on 16 vCPUs (AMD EPYC).", "r²SCAN+rVV10 points that relax a cluster, with the search for lower states, in the DFT code (113 atoms): 622 s on 32 vCPUs (AMD EPYC).", "r²SCAN+rVV10 single point of a clean slab, with the search for lower states, in the DFT code (112 atoms): 1,748 s on 16 vCPUs (AMD EPYC 9755).", "r²SCAN+rVV10 states of a free atom in the DFT code (1 atoms): 40 s on 8 vCPUs (AMD EPYC).", "r²SCAN+rVV10 relaxation of a bulk metal in the DFT code (1 atoms): 10 s on 8 vCPUs (AMD EPYC).", "RPBE single point of a clean slab, with the search for lower states, in the DFT code (112 atoms): 424 s on 16 vCPUs (Intel Xeon).", "RPBE states of a free atom in the DFT code (1 atoms): 12 s on 8 vCPUs (AMD EPYC).", "RPBE relaxation of a bulk metal in the DFT code (1 atoms): 8 s on 8 vCPUs (AMD EPYC).", "PBEsol single point of a clean slab, with the search for lower states, in the DFT code (112 atoms): 384 s on 16 vCPUs (Intel Xeon).", "PBEsol states of a free atom in the DFT code (1 atoms): 11 s on 8 vCPUs (AMD EPYC).", "PBEsol relaxation of a bulk metal in the DFT code (1 atoms): 8 s on 8 vCPUs (AMD EPYC)."]}